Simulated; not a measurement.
{"formula": "La3BC2F2", "space_group": "Pnma", "property": "orbital make-up of the electronic states", "method": {"name": "r²SCAN, with Löwdin's projections of the states", "program": "our DFT code", "known_error": "In our tests on 61 crystals, our DFT code and VASP agreed within 0.05 eV on a centre and 1 point on a share nine times in ten, but another choice of orbitals often changes a share by 10 to 60% of itself, and typically moves a centre by 0.1 eV, or by 0.3 for an early metal's d and 0.7 for a metal's p."}, "notes": ["Our DFT code projects the states on free atoms' orbitals, made orthogonal by Löwdin's method, and our own script averages over energy, so counts and shares are approximate.", "A shell's centre is the mean energy of the middle 80% of its filled states, over all its element's atoms, and its marks are the means around their 10% and 90% points. Its count includes its share of the bonds, so a formally empty shell has one too.", "Energies are from the Fermi level, and states are counted down to −12 eV. A shell may have gaps between its marks, so its centre is a mean and needn't be a level. Weight in a distant band can pull a mark far out, and the centre too.", "Densities of states are of both spins, and are converged to about 5%, except beside narrow peaks and in dips. Those at the Fermi level are averaged over about 0.1 eV, so beside a steep edge they take in its tail.", "The rest of the states lies in shells that aren't named, such as most elements' outer s, or in no orbital, as between the atoms. Most metals' empty p shells aren't projected on, so their neighbours' counts and shares take in part of that weight.", "The d shell of La is wide enough to take in part of the neighbours' states, so its weight in the filled states and at the Fermi level can be too high.", "The f shell of La is empty in the free atom, so its count is mixed in from other states, and its weight in the filled states and at the Fermi level depends much on the projection."], "caution": "Some of these results are doubtful; see the notes after them.", "structure": {"cell": {"a": 13.507, "b": 3.747, "c": 11.176}, "sites": [["La", "4c", 0.124, 0.25, 0.0857], ["La", "4c", 0.3572, 0.25, 0.897], ["La", "4c", 0.3602, 0.25, 0.2646], ["B", "4c", 0.2262, 0.25, 0.5812], ["C", "4c", 0.2661, 0.25, 0.7061], ["C", "4c", 0.2706, 0.25, 0.4585], ["F", "4c", 0.0207, 0.25, 0.8917], ["F", "4c", 0.0442, 0.25, 0.2911]], "relaxed_in": "r²SCAN", "starting_structure": "a guess, made by putting other elements into another crystal's structure, and relaxing or resizing it with learned potentials"}, "values": {"filled_shells": {"La 5d": {"electrons_per_atom": 1.6, "centre_eV": -3.01, "lower_mark_eV": -8.0, "upper_mark_eV": -0.3}, "La 4f": {"electrons_per_atom": 0.2, "centre_eV": -2.82, "lower_mark_eV": -7.5, "upper_mark_eV": -0.3}, "B 2p": {"electrons_per_atom": 2.2, "centre_eV": -4.79, "lower_mark_eV": -10.7, "upper_mark_eV": -1.6}, "C 2p": {"electrons_per_atom": 3.0, "centre_eV": -2.91, "lower_mark_eV": -4.6, "upper_mark_eV": -1.5}, "F 2p": {"electrons_per_atom": 5.5, "centre_eV": -7.47, "lower_mark_eV": -7.9, "upper_mark_eV": -7.0}}, "states_at_the_fermi_level_per_eV_per_atom": 0.2, "mean_states_per_eV_per_atom_in_ranges_from_the_fermi_level": {"−1.5 to 0 eV": 0.17, "−0.3 to 0 eV": 0.31, "0 to 0.3 eV": 0.17, "0 to 1.5 eV": 0.3}, "shares_at_the_fermi_level_percent": {"La 5d": 55, "C 2p": 12, "B 2p": 11, "La 4f": 9, "F 2p": 1, "the rest": 13}, "states_at_the_fermi_level_per_eV_per_atom_of_its_element": {"La 5d": 0.29, "La 4f": 0.045, "B 2p": 0.17, "C 2p": 0.092, "F 2p": 0.011}}, "ground_state": {"method": "r²SCAN", "program": "our DFT code", "energy_above_hull_meV_per_atom": 0, "magnetic_order": "none"}, "notes_on_the_results": {"notes": ["What a shell has below the lowest energy that is counted, as in the 2s bands of N, O and F, is left out, so its count can be short. That limit may run through a band here, so the marks and centres of B 2p may depend on it.", "Within 1.5 eV of the Fermi level the density of states, per eV and atom and averaged over about 0.1 eV, is highest (0.44) at the upper end of that range. Unaveraged, it is under 0.002, as in a gap or a very light band, from about −1.51 to −0.96 eV."]}, "run_times": {"this_property": ["Our DFT code, r²SCAN single point with density of states (32 atoms, 120 k-points, 540-point k-mesh for the density of states): 2.2 min on 16 vCPUs (AMD EPYC)."]}}